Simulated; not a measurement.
{"property": "binding of a point defect to a dislocation", "host": "W", "host_structure": "bcc", "dislocation": "1/2⟨111⟩ screw dislocation", "burgers_vector": "1/2⟨111⟩, 2.73 Å long", "line": "⟨111⟩", "defect": "Ru in place of W", "series": ["Substitutes for W, and its vacancy, at the 1/2⟨111⟩ screw dislocation in W, by defect", "Ru in place of W at the dislocations of W, by dislocation", "Substitutional Ru at the 1/2⟨111⟩ screw dislocation in bcc elements, by host"], "definition": "The defect's energy in the perfect crystal less that at its best place found at the core, each over the same cell without it, so that a positive value means attraction. The defect is defined by the atoms added and removed, and may take any shape.", "cell": "A periodic cell of 693 atoms, 8.2 Å long along the line, has two straight dislocations of opposite sign. Each lies 24 Å from the nearest other, and the cell was strained to cancel its mean normal stresses across the line, which leaves shear stresses of up to 0.2 GPa. One dislocation takes the defect.", "method": "Plane-wave PAW DFT in our DFT code, at 0 K, with no vibrations or spin–orbit coupling. Every run has a cutoff of 330 eV (the middle of its fade, and below the program's default for many elements), with our DFT code's larger frozen core for W, and Gaussian smearing of 0.25 eV. PBEsol relaxed the structures, at its own lattice. The values in r²SCAN and RPBE are single points on those, scaled to each one's own volume. Each supercell's energy follows our DFT code's search for lower electronic states, magnetic ones included. The reference is a perfect supercell of 216 atoms with the same length along the line. Forces are under 0.02 eV/Å, with the atoms over 11 Å across the line from the defect held, on a 1×1×2 k-mesh that is shifted by a quarter step. Half-shifted meshes of 2×2×8 and 3×3×8 in the two cells, run from the same moments with no new search, change PBEsol's binding by -0.08 eV, which is added to each method's value. They also decide between places within 0.08 eV.", "search": "At the core the learned potential PET-MAD made 22 relaxations, from unlike sites and from random leaps. DFT relaxed 5 structures: the lowest of those and some sites picked for their strain or bonding. The perfect crystal was searched likewise, with 1 in DFT.", "known_errors": "This kind of calculation narrowly missed its check against measurements. r²SCAN gave 9 of 13 bindings within a factor of 1.5 (median error 18%), while H in Al, N in Fe, O in Ta and Ag in Al were 36 to 70% too weak. Differences between like cases had 13 of 16 signs right, but a median error of 53%, where 50% was allowed. That covers only the hosts Al, Fe, Ni, Cu, Ag, Ta and W. In a test with embedded-atom potentials, this cell bound a vacancy 0% more strongly in W and 6% more strongly in Fe than a cell over twice as wide. In 5 DFT repeats, a line at least half as long again changed the binding by 0.015 eV (3%) on average. In 11 random cases, a search twice as wide and from another seed changed none by over 0.03 eV (3%). On nine bindings in Al, Cu, Mo and W, eight of them in smaller cells, r²SCAN in VASP differed by 0.012 eV (2%) on average, and by at most 0.035 eV (9%). On 27 in Al, Nb and Ta it differed by 0.029 eV (4%) on average, and most for Fe, whose moments differed too: by 0.12 eV (14%) in Ta, and by 0.23 eV in Nb, where our DFT code found no binding. In 58 tests of r²SCAN, PBEsol and RPBE on small cells, these settings gave forces within 0.5% of those at 600 eV with the default cores.", "binding_energy_eV": {"PBEsol": 0.77, "r²SCAN": 0.76, "RPBE": 0.73}, "agreement": "All find attraction. They span 0.04 eV, or 5% of their mean size.", "by_place": {"about": "PBEsol's binding at each unlike place that it relaxed, on the relaxations' mesh, plus the finer meshes' change of the best place's binding. So the other rows can be 0.1 eV off.", "columns": ["x from the core's middle (Å)", "y", "the clean site's volume (% over the crystal's)", "nearest atoms", "binding (eV)"], "rows": [[0.0, 1.5, 3.4, "12 W at 2.65–3.26 Å", 0.77], [2.7, 1.5, 1.4, "12 W at 2.61–3.14 Å", 0.44], [-14.2, -9.7, 0.1, "14 W at 2.74–3.15 Å", -0.03], [-12.9, -12.0, 0.1, "14 W at 2.74–3.14 Å", -0.03, "between the dislocations"]]}, "structures_in_PBEsol": {"about": "Of the main states. Atoms are given in Å from the guest, with z along the line, and at the core y normal to {110}. The crystal's nearest neighbours are 2.73 Å apart. A Löwdin charge depends on its basis, and suits only a comparison of the two places.", "clean_core": {"atoms_unlike_the_crystal's_by_common_neighbour_analysis_in_2.73_ang_of_line": {"other": 3}}, "at_the_core": {"ang_from_the_core's_middle": 1.5, "clean_site's_Voronoi_volume_percent_over_the_crystal's": 3.4, "nearest_atoms": "12 W at 2.65–3.26 Å", "ang_off_its_site": 0.05, "host_atoms_that_moved_over_0.3_bonds": 0, "Lowdin_charge_e": 0.15, "moment_added_to_the_cell_muB": 0.0, "atoms": ["Ru 0.00 0.00 0.00", "W -2.61 -0.02 -0.45", "W 2.64 -0.03 0.34", "W -0.01 -0.02 2.72", "W 0.03 -0.02 -2.73", "W 1.32 -2.25 0.86", "W -1.29 2.20 1.05", "W -1.28 -2.25 -0.94", "W 1.33 2.19 -1.13", "W 1.31 2.19 1.60", "W -1.28 2.19 -1.68", "W -1.30 -2.30 1.81", "W 1.34 -2.29 -1.88", "W -2.64 -0.03 2.28", "W 2.69 -0.03 -2.39", "W 2.65 -0.03 3.09"]}, "in_the_perfect_crystal": {"nearest_atoms": "14 W at 2.74–3.13 Å", "ang_off_its_site": 0.0, "host_atoms_that_moved_over_0.3_bonds": 0, "Lowdin_charge_e": 0.2, "moment_added_to_the_cell_muB": 0.0, "atoms": ["Ru 0.00 0.00 0.00", "W 0.00 0.00 -2.74", "W 0.00 0.00 2.74", "W -1.29 -2.24 0.91", "W -2.58 0.00 -0.91", "W 2.58 0.00 0.91", "W 1.29 2.24 -0.91", "W 1.29 -2.24 -0.91", "W -1.29 2.24 0.92", "W 1.28 -2.21 1.81", "W -1.28 2.21 -1.81", "W -1.28 -2.21 -1.81", "W 2.55 0.00 -1.81", "W -2.55 0.00 1.81", "W 1.28 2.21 1.81"]}}, "run_times": ["PBEsol relaxation of the host alone in the dipole's cell, with a search for lower electronic states, in our DFT code (693 atoms): 180 s on one H200.", "a search of a defect's sites and shapes, with the learned potential PET-MAD, 2 runs (216 to 693 atoms): 78 to 86 s each on 16 vCPUs (AMD EPYC).", "PBEsol relaxation of the defect in the dipole's cell, with a search for lower electronic states, in our DFT code, 5 runs (693 atoms): 165 to 186 s each on one H200.", "PBEsol single point of the host alone in the dipole's cell, on a finer mesh, in our DFT code (693 atoms): 131 s on one H100.", "PBEsol single point of the defect in the dipole's cell, on a finer mesh, in our DFT code (693 atoms): 110 s on one H200.", "r²SCAN single point of the defect in the dipole's cell, with a search for lower electronic states, in our DFT code (693 atoms): 290 s on one H200.", "r²SCAN single point of the host alone in the dipole's cell, with a search for lower electronic states, in our DFT code (693 atoms): 254 s on one H200.", "RPBE single point of the defect in the dipole's cell, with a search for lower electronic states, in our DFT code (693 atoms): 146 s on one H200.", "RPBE single point of the host alone in the dipole's cell, with a search for lower electronic states, in our DFT code (693 atoms): 140 s on one H200.", "PBEsol relaxation of the host alone in the perfect supercell, with a search for lower electronic states, in our DFT code (216 atoms): 1,036 s on 8 vCPUs (AMD EPYC).", "PBEsol relaxation of the defect in the perfect supercell, with a search for lower electronic states, in our DFT code (216 atoms): 1,624 s on 8 vCPUs (AMD EPYC).", "PBEsol single point of the host alone in the perfect supercell, on a finer mesh, in our DFT code (216 atoms): 25 s on one H200.", "PBEsol single point of the defect in the perfect supercell, on a finer mesh, in our DFT code (216 atoms): 23 s on one H100.", "r²SCAN single point of the defect in the perfect supercell, with a search for lower electronic states, in our DFT code (216 atoms): 2,371 s on 8 vCPUs (Intel Xeon).", "r²SCAN single point of the host alone in the perfect supercell, with a search for lower electronic states, in our DFT code (216 atoms): 1,299 s on 8 vCPUs (AMD EPYC).", "RPBE single point of the defect in the perfect supercell, with a search for lower electronic states, in our DFT code (216 atoms): 1,409 s on 8 vCPUs (AMD EPYC).", "RPBE single point of the host alone in the perfect supercell, with a search for lower electronic states, in our DFT code (216 atoms): 767 s on 8 vCPUs (AMD EPYC)."]}